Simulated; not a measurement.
{"material": "I4/mcm CuAl₂(110) on Pnma BaCu₂Se₂(001)", "family": "metals on semiconductors and insulators", "design": {"substrate": "BaCu2Se2", "film": "CuAl2", "fit": 1}, "method": "One abrupt interface between two stoichiometric slabs in vacuum, at 0 K, with the film strained to the substrate. Indices are on the axes of each space group's standard setting. Each crystal was relaxed beforehand in r²SCAN+rVV10 in VASP. The learned potential PET-MAD ranked its faces and endings, and with D3 chose the arrangement, and but for magnetic metals and some other magnets set the film's thinning and inner displacements and each slab's far face, which DFT holds as they are. r²SCAN+rVV10 in our DFT code (PAW, 480 eV, dipole correction) relaxed up to 6 Å on each side of the interface, and the same atoms of each slab alone, for up to three pairs of endings. The values are those of the pair with the highest work of separation less the cost of its two cuts, which is the potential's less what the bare slabs gain in DFT. Band edges are those of the unstrained bulk crystals in HSE06, plus any spin–orbit shift from r²SCAN in VASP, lined up by the atoms' potentials in each slab's middle, and followed to the interface along any field there.", "check_against_measurements": {"summary": "The barriers were compared with published measurements on 249 pairs, whatever face was measured and with a pair's two barriers related by its measured gap, and were 0.45 eV off for electrons and 0.53 for holes (root mean square), with the largest misses on wide gaps. Their differences between two substrates under one metal beat predicting none, though for electrons only narrowly without the gaps of over 5 eV, but those between two metals on one substrate didn't: they were 0.44 eV off against 0.38, though 70% of those measured at 0.2 eV or more had the right sign. The works were compared with those of 62 pairs, mostly from liquid drops on ceramics or glass and then raised by 28% (the median by which the solid metals' calculated surface energies exceed their liquids' measured surface tensions), and were 0.76 J/m² too high on average, most of all on nitrides, SiC and diamond, and their differences were worse than predicting none (1.04 against 0.54 J/m²). The dipole is unchecked. Where two metals' barriers were calculated to differ by 0.65 eV or more, the measured difference was typically a third of that, so a ranking of metals is the calculation's, and may not hold in real contacts. The 25 electron barriers that were calculated at 0.6 eV or less, with 1.5 eV or more for holes, were 0.5 eV too low on average. About a fifth of the library was added after this comparison: most of its magnets, ordered alloys and semimetals, every crystal of over 24 atoms, and those with Pr, Nd or a noble gas. Eleven electron barriers with those metals, seven of them Cr's, were then 0.77 eV off, or 0.43 without Cr on BN, which was 2.2 eV too low. Three more were stopped unfinished.", "properties": {"electron barrier": {"bar": "missed, with an error in a change of substrate of 0.63 eV, against a bar of 0.40 and 1.31 for predicting no change", "least_change_taken_as_resolved": "0.65 eV"}, "hole barrier": {"bar": "missed, with an error in a change of substrate of 0.80 eV, against a bar of 0.40 and 1.71 for predicting no change", "least_change_taken_as_resolved": "0.8 eV"}}, "failed": {"a barrier's change between two metals on one substrate": "an error of 0.44 eV, against a bar of 0.40 and 0.38 for predicting no change", "work of separation": "an error in a change of 1.04 J/m², against a bar of 0.45 and 0.54 for predicting no change"}}, "known_limit": "Against measurements of liquid metals on crystals with a gap, this method's works of separation did worse than predicting no change. They are those of ideal, clean faces, and can be many times the measured ones, above all on diamond, SiC and nitrides.", "warnings": ["Nothing tests how far the two crystals would react in time, or whether this interface could be grown. Other faces, endings or oxygen contents can give very different values."], "caution": "Some of these results are doubtful; see the notes after them.", "substrate": {"formula": "BaCu2Se2", "space_group": "Pnma", "lattice_lengths_A": [9.511, 4.175, 10.752], "face": "(001)", "cells_in_the_ending": 1, "outer_planes_before_relaxing": "Cu, CuSe at 0.8 Å, CuSe at 1.6 Å, Cu at 2.4 Å", "on_the_relaxed_bare_face": "each element's outermost atom lies at a depth of 0.0 Å for Se, 0.3 Å for Cu and 2.8 Å for Ba", "hse06_gap_eV": 1.69, "r2scan_rvv10_gap_without_spin_orbit_coupling_eV": 1.0, "spin_orbit_coupling_included": true, "bare_ionisation_energy_eV": 5.62, "bare_electron_affinity_eV": 3.93}, "film": {"formula": "CuAl2", "space_group": "I4/mcm", "lattice_lengths_A": [5.99, 5.99, 4.791], "face": "(110)", "cells_in_the_ending": 1, "outer_planes_before_relaxing": "Al₂, Al at 1.3 Å, Cu₂ at 2.1 Å, Al at 2.9 Å", "on_the_relaxed_bare_face": "each element's outermost atom lies at a depth of 0.0 Å for Al and 2.2 Å for Cu", "note": "The lattice lengths are the unstrained crystal's, and the bare levels the strained film's.", "bare_work_function_eV": 4.51}, "fit": "4 cells of CuAl₂(110) on 2 of BaCu₂Se₂(001), with [1-10] along [010], in 79.4 Å² and 172 atoms; the film is strained by −0.8% and −1.4% in the plane and +0.9% along its normal", "values": {"electron_barrier_eV": 1.19, "hole_barrier_eV": 0.5, "work_of_separation_J_per_m2": 1.76, "shortest_distance_across_A": 2.37, "interface_dipole_eV": -0.6}, "standard_errors": {"work_of_separation_J_per_m2": 0.03, "electron_barrier_eV": 0.2, "hole_barrier_eV": 0.2, "interface_dipole_eV": 0.2, "shortest_distance_across_A": 0.01}, "definitions": {"electron_barrier_eV": "The substrate's conduction edge less the Fermi level.", "hole_barrier_eV": "The Fermi level less the substrate's valence edge.", "work_of_separation_J_per_m2": "The energy to part the interface into two relaxed slabs, with the film still strained.", "shortest_distance_across_A": "The shortest distance between an atom of the substrate and one of the film.", "interface_dipole_eV": "How far joining raises the film's levels against the substrate's, from where a common vacuum level puts them.", "standard_errors": "Rough allowances for tied endings, a field in a slab, charge in r²SCAN's bands or a semimetal's gap on the k-mesh. They aren't statistical, and leave out the method's own error."}, "search": ["the learned potential PET-MAD, with D3's dispersion, relaxed 48 placings of 6 pairs of endings, and has a work of separation of 1.87 J/m² for this one", "BaCu₂Se₂ ends, before relaxing and in one cell of its face, in Cu, CuSe at 0.8 Å, CuSe at 1.6 Å, Cu at 2.4 Å", "CuAl₂ ends, before relaxing and in one cell of its face, in Al₂, Al at 1.3 Å, Cu₂ at 2.1 Å, Al at 2.9 Å"], "other_endings": ["in the same DFT with CuAl₂ ending in Al, Cu₂ at 0.8 Å, Al at 1.5 Å, Al₂ at 2.9 Å, which ranks 0.05 J/m² behind: electron barrier 1.13 eV, hole barrier 0.56 eV, dipole −0.57 eV and work of separation 1.71 J/m², with a bare work function of 4.49 eV for CuAl₂ and Al–Cu nearest across (its joined cell's furthest atom, of Cu, moved 3.44 Å; less sure, for charge in r²SCAN's own bands, a rearranged joined cell and a rearranged bare slab)", "in the same DFT with BaCu₂Se₂ ending in CuSe, Cu at 0.8 Å, BaSe at 1.4 Å and CuAl₂ ending in Al, Cu₂ at 0.8 Å, Al at 1.5 Å, Al₂ at 2.9 Å, which ranks 0.54 J/m² behind: electron barrier 0.80 eV, hole barrier 0.88 eV, dipole +0.39 eV and work of separation 1.19 J/m², with a bare ionisation energy of 4.99 eV for BaCu₂Se₂, a bare work function of 4.49 eV for CuAl₂ and Cu–Cu nearest across (its joined cell's furthest atom, of Cu, moved 0.37 Å)", "another pair of endings ties with the first, in this ranking or in the potential's alone, so its values could have come first"], "bonding": "shortest distance across 2.37 Å (Al–Cu, the film's atom first); contacts within 1.17 times their covalent radii and 0.7 Å of both atoms' shortest: Al–Cu 25.2 per nm² at 2.37–2.93 Å, Al–Se 5.0 per nm² at 2.46–2.53 Å", "structure": {"cell_A": [[8.351, 0.0, 0.0], [0.0, 9.511, 0.0], [0.0, 0.0, 51.84]], "symbols": "Se Ba Ba Se Cu Cu Se Se Cu Cu Se Ba Ba Se Cu Cu Se Se Cu Cu Se Ba Ba Se Cu Cu Se Se Cu Cu Se Ba Ba Se Cu Cu Se Se Cu Cu Se Ba Ba Se Cu Cu Se Se Cu Cu Se Ba Ba Se Cu Cu Se Se Cu Cu Se Ba Ba Se Cu Cu Se Se Cu Cu Se Ba Ba Se Cu Cu Se Se Cu Cu Se Ba Ba Se Cu Cu Se Se Cu Cu Se Ba Ba Se Cu Cu Se Se Cu Cu Al Cu Cu Al Al Al Al Cu Cu Al Al Al Al Cu Cu Al Al Al Al Cu Cu Al Al Al Al Cu Cu Al Al Al Al Cu Cu Al Al Al Al Cu Cu Al Al Al Al Cu Cu Al Al Al Al Cu Cu Al Al Al Al Cu Cu Al Al Al Al Cu Cu Al Al Al Al Cu Cu Al Al Al", "substrate_atoms": 100, "positions_from_the_learned_potential_A": [[3.13, 9.41, 6.6], [1.04, 2.26, 6.83], [1.04, 7.34, 8.1], [3.13, 4.64, 8.19], [3.13, 0.48, 8.94], [1.04, 4.06, 9.59], [1.04, 1.54, 9.75], [3.13, 7.98, 10.49], [3.13, 5.47, 10.54], [1.05, 8.92, 11.33], [1.04, 4.96, 11.92], [3.13, 2.3, 12.0], [3.13, 7.05, 13.56], [1.04, 0.21, 13.65], [1.04, 4.23, 14.27], [3.13, 0.74, 15.0], [3.13, 3.24, 15.05], [1.04, 6.27, 15.89], [1.04, 8.77, 15.93], [3.13, 5.28, 16.67], [3.13, 9.3, 17.29], [1.04, 2.46, 17.38], [1.04, 7.21, 18.94], [3.13, 4.55, 19.02], [3.13, 0.52, 19.65], [1.04, 4.02, 20.38], [1.04, 1.51, 20.42], [3.13, 8.0, 21.27], [3.13, 5.49, 21.31], [1.04, 8.99, 22.04], [1.04, 4.96, 22.67], [3.13, 2.3, 22.75], [3.13, 7.05, 24.31], [1.04, 0.21, 24.4], [1.04, 4.23, 25.02], [3.13, 0.74, 25.75], [3.13, 3.24, 25.8], [1.04, 6.27, 26.64], [1.04, 8.77, 26.69], [3.13, 5.28, 27.42], [3.14, 9.27, 28.01], [1.04, 2.52, 28.15], [1.04, 7.13, 29.77], [3.08, 4.51, 29.74], [3.19, 0.66, 30.23], [1.08, 3.44, 32.01], [1.04, 1.13, 31.06], [3.29, 7.47, 32.2], [3.26, 4.84, 32.08], [0.93, 1.2, 33.42], [7.3, 9.41, 6.6], [5.22, 2.26, 6.83], [5.22, 7.34, 8.1], [7.31, 4.64, 8.19], [7.31, 0.48, 8.94], [5.22, 4.06, 9.59], [5.22, 1.54, 9.75], [7.31, 7.98, 10.49], [7.31, 5.47, 10.54], [5.22, 8.92, 11.33], [5.22, 4.96, 11.92], [7.31, 2.3, 12.0], [7.31, 7.05, 13.56], [5.22, 0.21, 13.65], [5.22, 4.23, 14.27], [7.31, 0.74, 15.0], [7.31, 3.24, 15.05], [5.22, 6.27, 15.89], [5.22, 8.77, 15.93], [7.31, 5.28, 16.67], [7.31, 9.3, 17.29], [5.22, 2.46, 17.38], [5.22, 7.21, 18.94], [7.31, 4.55, 19.02], [7.31, 0.52, 19.65], [5.22, 4.02, 20.38], [5.22, 1.51, 20.42], [7.31, 8.0, 21.27], [7.31, 5.49, 21.31], [5.22, 8.99, 22.04], [5.22, 4.96, 22.67], [7.31, 2.3, 22.75], [7.31, 7.05, 24.31], [5.22, 0.21, 24.4], [5.22, 4.23, 25.02], [7.31, 0.74, 25.75], [7.31, 3.24, 25.8], [5.22, 6.27, 26.64], [5.22, 8.77, 26.69], [7.31, 5.28, 27.42], [7.29, 9.26, 28.01], [5.22, 2.55, 28.17], [5.22, 7.1, 29.65], [7.34, 4.5, 29.73], [7.25, 0.68, 30.21], [5.2, 3.13, 33.01], [5.22, 1.35, 31.19], [7.16, 7.44, 32.2], [7.19, 4.79, 32.08], [5.24, 9.15, 32.94], [1.08, 8.45, 45.24], [3.17, 7.26, 44.77], [3.17, 0.13, 44.77], [1.08, 6.07, 44.04], [2.43, 8.45, 42.65], [8.07, 8.45, 42.65], [1.08, 6.08, 41.32], [3.16, 0.13, 40.55], [3.16, 7.27, 40.55], [1.08, 8.46, 39.75], [2.42, 6.08, 38.39], [8.08, 6.08, 38.39], [1.07, 8.41, 37.12], [3.17, 7.26, 36.23], [3.19, 0.11, 36.37], [1.08, 6.12, 35.42], [2.34, 8.56, 34.21], [8.11, 8.52, 34.2], [5.26, 1.32, 45.24], [7.34, 0.13, 44.77], [7.34, 2.5, 44.77], [5.25, 8.45, 44.04], [6.61, 1.32, 42.65], [3.9, 1.32, 42.65], [5.25, 8.46, 41.32], [7.34, 2.51, 40.55], [7.34, 0.13, 40.55], [5.25, 1.32, 39.75], [6.58, 8.42, 38.43], [3.92, 8.43, 38.43], [5.25, 1.31, 37.06], [7.31, 0.11, 36.37], [7.34, 2.52, 36.35], [5.25, 8.45, 35.36], [6.66, 1.31, 34.23], [3.84, 1.3, 34.24], [1.08, 3.69, 45.24], [3.17, 2.5, 44.77], [3.17, 4.88, 44.77], [1.08, 1.32, 44.04], [2.43, 3.7, 42.65], [8.07, 3.7, 42.65], [1.08, 1.32, 41.32], [3.16, 4.89, 40.55], [3.16, 2.51, 40.55], [1.08, 3.7, 39.75], [2.42, 1.32, 38.45], [8.09, 1.32, 38.45], [1.08, 3.75, 37.08], [3.17, 2.52, 36.35], [3.14, 4.88, 36.23], [1.08, 1.33, 35.81], [2.54, 3.62, 34.04], [7.99, 3.62, 34.04], [5.26, 6.07, 45.24], [7.34, 4.88, 44.77], [7.34, 7.26, 44.77], [5.25, 3.69, 44.04], [6.61, 6.07, 42.65], [3.9, 6.07, 42.65], [5.25, 3.7, 41.32], [7.34, 7.27, 40.55], [7.34, 4.89, 40.55], [5.25, 6.08, 39.75], [6.59, 3.72, 38.42], [3.92, 3.72, 38.42], [5.25, 6.05, 37.04], [7.37, 4.88, 36.23], [7.32, 7.26, 36.24], [5.26, 3.64, 35.44], [6.53, 5.98, 34.16], [3.95, 6.01, 34.17]], "relaxed_positions_A": [[3.13, 9.41, 6.6], [1.04, 2.26, 6.83], [1.04, 7.34, 8.1], [3.13, 4.64, 8.19], [3.13, 0.48, 8.94], [1.04, 4.06, 9.59], [1.04, 1.54, 9.75], [3.13, 7.98, 10.49], [3.13, 5.47, 10.54], [1.05, 8.92, 11.33], [1.04, 4.96, 11.92], [3.13, 2.3, 12.0], [3.13, 7.05, 13.56], [1.04, 0.21, 13.65], [1.04, 4.23, 14.27], [3.13, 0.74, 15.0], [3.13, 3.24, 15.05], [1.04, 6.27, 15.89], [1.04, 8.77, 15.93], [3.13, 5.28, 16.67], [3.13, 9.3, 17.29], [1.04, 2.46, 17.38], [1.04, 7.21, 18.94], [3.13, 4.55, 19.02], [3.13, 0.52, 19.65], [1.04, 4.02, 20.38], [1.04, 1.51, 20.42], [3.13, 8.0, 21.27], [3.13, 5.49, 21.31], [1.04, 8.99, 22.04], [1.04, 4.96, 22.67], [3.13, 2.3, 22.75], [3.13, 7.05, 24.31], [1.04, 0.21, 24.4], [1.04, 4.23, 25.02], [3.13, 0.74, 25.75], [3.13, 3.24, 25.8], [1.04, 6.27, 26.64], [1.04, 8.77, 26.69], [3.13, 5.28, 27.42], [3.15, 9.26, 28.01], [1.04, 2.52, 28.15], [1.05, 7.14, 29.77], [3.09, 4.51, 29.73], [3.21, 0.7, 30.21], [1.06, 3.41, 32.0], [1.05, 1.13, 31.04], [3.28, 7.43, 32.23], [3.28, 4.79, 32.07], [1.06, 1.22, 33.38], [7.3, 9.41, 6.6], [5.22, 2.26, 6.83], [5.22, 7.34, 8.1], [7.31, 4.64, 8.19], [7.31, 0.48, 8.94], [5.22, 4.06, 9.59], [5.22, 1.54, 9.75], [7.31, 7.98, 10.49], [7.31, 5.47, 10.54], [5.22, 8.92, 11.33], [5.22, 4.96, 11.92], [7.31, 2.3, 12.0], [7.31, 7.05, 13.56], [5.22, 0.21, 13.65], [5.22, 4.23, 14.27], [7.31, 0.74, 15.0], [7.31, 3.24, 15.05], [5.22, 6.27, 15.89], [5.22, 8.77, 15.93], [7.31, 5.28, 16.67], [7.31, 9.3, 17.29], [5.22, 2.46, 17.38], [5.22, 7.21, 18.94], [7.31, 4.55, 19.02], [7.31, 0.52, 19.65], [5.22, 4.02, 20.38], [5.22, 1.51, 20.42], [7.31, 8.0, 21.27], [7.31, 5.49, 21.31], [5.22, 8.99, 22.04], [5.22, 4.96, 22.67], [7.31, 2.3, 22.75], [7.31, 7.05, 24.31], [5.22, 0.21, 24.4], [5.22, 4.23, 25.02], [7.31, 0.74, 25.75], [7.31, 3.24, 25.8], [5.22, 6.27, 26.64], [5.22, 8.77, 26.69], [7.31, 5.28, 27.42], [7.3, 9.26, 28.02], [5.22, 2.54, 28.18], [5.23, 7.1, 29.67], [7.35, 4.52, 29.73], [7.24, 0.7, 30.22], [5.22, 3.19, 33.02], [5.22, 1.34, 31.22], [7.19, 7.44, 32.22], [7.18, 4.77, 32.07], [5.25, 9.15, 32.95], [1.07, 8.43, 45.29], [3.16, 7.24, 44.82], [3.16, 0.11, 44.83], [1.07, 6.05, 44.09], [2.42, 8.43, 42.71], [8.06, 8.43, 42.71], [1.07, 6.06, 41.37], [3.15, 0.11, 40.6], [3.15, 7.25, 40.6], [1.07, 8.44, 39.81], [2.4, 6.07, 38.42], [8.08, 6.07, 38.42], [1.07, 8.44, 37.15], [3.17, 7.27, 36.25], [3.19, 0.11, 36.38], [1.07, 6.15, 35.56], [2.36, 8.57, 34.21], [8.11, 8.58, 34.2], [5.24, 1.3, 45.29], [7.33, 0.11, 44.82], [7.33, 2.48, 44.83], [5.24, 8.43, 44.09], [6.6, 1.3, 42.71], [3.89, 1.3, 42.71], [5.24, 8.44, 41.37], [7.33, 2.49, 40.6], [7.33, 0.12, 40.6], [5.24, 1.3, 39.81], [6.56, 8.42, 38.46], [3.92, 8.42, 38.46], [5.24, 1.3, 37.11], [7.3, 0.11, 36.38], [7.33, 2.52, 36.35], [5.24, 8.47, 35.38], [6.66, 1.32, 34.2], [3.82, 1.3, 34.19], [1.07, 3.67, 45.29], [3.16, 2.48, 44.82], [3.16, 4.86, 44.83], [1.07, 1.3, 44.09], [2.42, 3.68, 42.71], [8.06, 3.68, 42.71], [1.07, 1.3, 41.37], [3.15, 4.87, 40.6], [3.15, 2.49, 40.6], [1.07, 3.68, 39.81], [2.41, 1.31, 38.48], [8.07, 1.31, 38.48], [1.07, 3.74, 37.13], [3.16, 2.52, 36.35], [3.12, 4.87, 36.24], [1.07, 1.32, 35.75], [2.5, 3.6, 34.03], [7.98, 3.6, 34.04], [5.24, 6.05, 45.29], [7.33, 4.86, 44.82], [7.33, 7.24, 44.83], [5.24, 3.67, 44.09], [6.6, 6.05, 42.71], [3.89, 6.05, 42.71], [5.24, 3.68, 41.37], [7.33, 7.25, 40.6], [7.33, 4.87, 40.6], [5.24, 6.06, 39.81], [6.58, 3.71, 38.45], [3.9, 3.71, 38.45], [5.24, 6.06, 37.07], [7.36, 4.87, 36.24], [7.31, 7.27, 36.25], [5.24, 3.65, 35.47], [6.53, 5.95, 34.16], [3.96, 5.95, 34.16]], "largest_force_eV_per_A": 0.012}, "notes_on_the_results": {"warnings": ["The Fermi level has reached r²SCAN's own valence band, whose carriers hold it back, so the barriers are less sure. The edges are read just behind the relaxed atoms.", "The joined cell has rearranged, moving an atom of Cu in BaCu₂Se₂ by 2.1 Å, and another search could end elsewhere.", "The crystals have begun to react or mix, and the values include that. These atoms have lost at least half of their shortest bonds to their own crystal, and are bonded to the other: 2 Se of BaCu₂Se₂ (from Cu to Al) and 1 Cu of BaCu₂Se₂ (from Se to Al).", "Alone, the slab of BaCu₂Se₂ has rearranged, moving an atom of Cu by 2.9 Å. Its bare levels are that slab's, and the work is measured against it."]}, "run_times": ["structure search with the learned potential PET-MAD and D3 (172 atoms): 421 s on 16 vCPUs (AMD EPYC).", "r²SCAN+rVV10 potentials and edges of a bulk crystal in our DFT code (20 atoms): 10 s on 16 vCPUs (AMD EPYC).", "HSE06 band edges of a bulk crystal in our DFT code (20 atoms): 23 s on 60 vCPUs (AMD EPYC).", "r²SCAN+rVV10 relaxation of a slab in our DFT code, 7 runs (72 to 172 atoms): 51 to 768 s each on 16 vCPUs (AMD EPYC, Intel Xeon).", "r²SCAN+rVV10 single point of a slab in our DFT code, 7 runs (72 to 172 atoms): 68 to 868 s each on 16 vCPUs (AMD EPYC, Intel Xeon)."]}